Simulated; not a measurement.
{"series": "Local modes of N_i in bixbyite In₂O₃, by charge", "what_changes": "the charge", "about": "These values are gathered from the members' own records, and the series may have further members that aren't given here. A pair of members is compared in the methods that have both. The methods disagree on it if two put it in opposite orders, each by more than any stated margin, and it's otherwise too close to tell if one is within that margin. Signs are counted likewise. A percentage is null where the mean size is within the margin. Agreement between methods doesn't show that they're right.", "quantities": [{"quantity": "the harmonic wavenumber of the highest local vibrational mode of the defect's light atoms and their neighbours, in cm⁻¹", "methods_and_checks": ["Plane-wave PAW DFT in VASP, by finite displacements, in cells of 64 to 224 sites. Each method relaxes the defect itself, on one fixed lattice. A mode counts as local only outside the host's phonon bands, so a defect with none may still vibrate faster than one whose mode lies in a gap between them. Another method's value is for the mode that is highest in r²SCAN, though it may not be that method's own highest. It's r²SCAN's value times their ratio, which may be from a smaller cell or fewer k-points. A small v is a vacancy. For modes of heavier atoms, r²SCAN passed a check against 45 measured lines in semiconductors, with none in an oxide. It found no mode for one. Its harmonic values of the rest were 2.0% off on average and 9% at worst, and its changes between defects in one host were 8% off, with the right sign in 269 of the 270 that were over 3%. HSE06 was about 2% off, and PBEsol and RPBE 3 to 4% too low."], "members": [{"member": "0", "note": "In r²SCAN it lies 84% above the host's phonon bands. The light atom with the largest share is N (50%), which is nearest to O at 1.35 Å and In at 2.13 Å.", "r²SCAN": 1158.0, "HSE06": 1255.0, "PBEsol": 1155.0, "RPBE": 1130.0}, {"member": "+1", "note": "In r²SCAN it lies 132% above the host's phonon bands. The light atom with the largest share is N (53%), which is nearest to O at 1.25 Å and In at 2.24 Å.", "r²SCAN": 1458.0, "HSE06": 1577.0, "PBEsol": 1422.0, "RPBE": 1402.0}, {"member": "+2", "note": "In r²SCAN it lies 82% above the host's phonon bands. The light atom with the largest share is N (63%), which is nearest to O at 1.34 Å and O at 1.36 Å.", "r²SCAN": 1141.0, "HSE06": 1218.0, "PBEsol": 1120.0, "RPBE": 1104.0}, {"member": "+3", "note": "In r²SCAN it lies 98% above the host's phonon bands. The light atom with the largest share is N (54%), which is nearest to O at 1.27 Å and O at 1.27 Å.", "r²SCAN": 1246.0, "HSE06": 1385.0, "PBEsol": 1222.0, "RPBE": 1189.0}], "agreement": {"margin": 10.0, "all methods": {"on_each_member's_sign": {"agree": 4, "disagree": 0}, "on_each_pair's_order": {"agree": 6, "disagree": 0}}, "HSE06 against r²SCAN": {"on_each_member's_sign": {"agree": 4, "disagree": 0}, "on_each_pair's_order": {"agree": 6, "disagree": 0}, "mean_difference": 108.0, "mean_absolute_difference_as_percent_of_the_mean_size": 8.6, "mean_absolute_difference_in_changes_between_members_as_percent_of_their_mean_size": 20.0}, "PBEsol against r²SCAN": {"on_each_member's_sign": {"agree": 4, "disagree": 0}, "on_each_pair's_order": {"agree": 6, "disagree": 0}, "mean_difference": -21.0, "mean_absolute_difference_as_percent_of_the_mean_size": 1.7, "mean_absolute_difference_in_changes_between_members_as_percent_of_their_mean_size": 9.8}, "RPBE against r²SCAN": {"on_each_member's_sign": {"agree": 4, "disagree": 0}, "on_each_pair's_order": {"agree": 6, "disagree": 0}, "mean_difference": -44.5, "mean_absolute_difference_as_percent_of_the_mean_size": 3.6, "mean_absolute_difference_in_changes_between_members_as_percent_of_their_mean_size": 10.2}}}]}